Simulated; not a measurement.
{"formula": "La4Zr3O12", "space_group": "P-1", "property": "Bader charges", "method": {"name": "r²SCAN, with Bader's analysis of the density", "program": "our DFT code", "known_error": "In our tests on over 100 crystals, our DFT code's and VASP's mean charges of an element differed by 0.01 e in the median, and by about 0.3 e at most, in perchlorates, where our DFT code's match a calculation with all the electrons."}, "notes": ["A Bader charge is not an oxidation state: in a salt it's usually smaller, and in an alloy it also counts how the atoms share the space.", "Our own script averages the atoms' charges, and gives any maximum of the density on a bond between two like atoms of a non-metal or metalloid to those atoms.", "The remaining notes are on the crystal's structure and ground state.", "The gap in r²SCAN is typically 20 to 30% too narrow, by our tests."], "caution": "The crystal's structure or ground state is in some doubt; see the notes after the results.", "values": {"mean_charges_e": {"La": 2.15, "Zr": 2.64, "O": -1.38}, "mean_basin_volumes_Å3": {"La": 18.5, "Zr": 10.7, "O": 14.9}}, "structure": {"cell": {"a": 6.545, "b": 6.63, "c": 6.856, "alpha": 99.53, "beta": 97.07, "gamma": 100.71}, "sites": [["La", "2i", 0.2941, 0.1359, 0.6011], ["La", "2i", 0.3801, 0.701, 0.871], ["Zr", "1a", 0, 0, 0], ["Zr", "2i", 0.1546, 0.5958, 0.3372], ["O", "2i", 0.006, 0.3111, 0.1427], ["O", "2i", 0.0803, 0.8875, 0.2807], ["O", "2i", 0.1611, 0.4363, 0.5769], ["O", "2i", 0.3059, 0.0599, 0.9381], ["O", "2i", 0.3943, 0.8055, 0.5568], ["O", "2i", 0.4108, 0.5848, 0.1891]], "relaxed_in": "r²SCAN", "starting_structure": "a guess, made by putting other elements into another crystal's structure, and relaxing or resizing it with learned potentials"}, "ground_state": {"method": "r²SCAN", "program": "our DFT code", "energy_above_hull_meV_per_atom": 41, "magnetic_order": "none"}, "notes_on_the_results": {"notes": ["The remaining notes are on the crystal's structure and ground state.", "Learned potentials relaxed some other structures of this formula and put them higher, and DFT didn't calculate them, so one may still be lower."]}, "run_times": {"this_property": ["Our DFT code, r²SCAN single point with Bader charges (19 atoms, 150 k-points): 19 s on 16 vCPUs (AMD EPYC)."]}}